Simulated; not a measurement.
{"property": "how strain changes a point defect's energies", "host": "polar Hf0.5Zr0.5O2 with its cations ordered", "formula": "HfZrO4", "defect": "La on a site of Hf paired with Ti on a site of Hf", "symbol": "La_Hf–Ti_Hf", "method": "Plane-wave PAW DFT, in a supercell of 144 sites with one k-point away from Γ, Gaussian smearing of 0.01 eV and no symmetry, at 0 K and without vibrations, dispersion or spin–orbit coupling. Each charge starts from its own lowest site, structure and spin, which a search of many sites, rebonded shapes and random moves had found in r²SCAN and HSE06, without strain and with an older build. HSE06 relaxed the atoms to 0.005 eV/Å without strain, and to 0.01 at each strain of the series. DD-r²SCAN and r²SCAN each moved the atoms again, without strain. Each method has its own lattice and elastic constants, and its cutoff's middle is 510 eV in HSE06, 570 eV in DD-r²SCAN and 570 eV in r²SCAN. DD-r²SCAN is a dielectric-dependent global hybrid on r²SCAN, whose 20.5% of exact exchange is the inverse of r²SCAN's optical permittivity. Each relaxed cell was searched for lower electronic states, with an open shell's net spin held. A strained one starts from the unstrained structure and magnetic order, so another form may come lower under strain. Dipoles come from the stress less the perfect supercell's, averaged over the defect's own symmetry. Charged formation energies have Kumagai and Oba's correction, with r²SCAN's static permittivity and its slope in the strain. Their dipoles take the band edge's own slope, in place of the program's estimated offset.", "known_error": "Against measurements, and as a share of their mean size, HSE06 missed the volumes of 12 dopants in Si, Ge, GaAs and diamond by 20% on average, the pressure shifts of 16 levels in Si, Ge, GaAs and InP by 19%, and the traceless dipoles of 6 defects in Si and diamond by 26%, with every clear sign right. Most of those levels' shifts are largely the band's own. No other host was checked, and so no oxide or nitride.", "definitions": "Strain and stress are positive in tension. The conventional cell's a lies along x and its b in the plane of x and y, and tensors are listed as xx, yy, zz, yz, xz and xy. The elastic dipole is minus the formation energy's slope in the strain, with the atoms' chemical potentials fixed. The relaxation volume is that energy's slope in the pressure, where 1 Å³ is 6.24 meV/GPa. It's the crystal's change of volume at a fixed number of sites. An atom's listed neighbours are only its nearest, and may leave out bonds that are over about a tenth longer. A charged defect's values depend on where its electrons go, and have the Fermi level tied to the valence band's top unless they name the conduction band. Where a strain splits either edge, dipoles and slopes take its mean, while the series takes the highest valence state and the lowest conduction one. Under biaxial strain the crystal is a film on the named plane with a free face, and under uniaxial stress a bar along the named direction with free sides, both by linear elasticity. The values hold only for the printed form and its copies under the host's symmetry. Any form on an unlike site or along an unlike bond wasn't strained, though it can lie close in energy and have slopes of the other sign.", "notes": ["At the charge -2: In the search this pair lay above its separated parts at every Fermi level, so it isn't bound, and would last only while they can't move.", "At the charge -3: In the search this pair lay above its separated parts at every Fermi level, so it isn't bound, and would last only while they can't move.", "By the search it can also take the charge 0, +1 and +2, at which it wasn't strained.", "All the methods share a supercell and k-point that needn't have the host's symmetry. Where an unpaired electron has nearly equal orbitals to choose from, that can pick one or turn the dipole.", "At a biaxial strain of +1% in HSE06, the charge -3 may have changed its form, as an atom moved 0.50 Å and its energy is 21 meV lower than the stresses account for.", "At a biaxial strain of +2% in HSE06, the charge -3 may have changed its form, as an atom moved 0.54 Å."], "host_crystal": {"space_group": "Pc", "a_b_c_Å": {"HSE06": [5.256, 5.046, 5.072], "DD-r²SCAN": [5.242, 5.034, 5.059], "r²SCAN": [5.265, 5.051, 5.078]}, "β_in_HSE06_degrees": 90.2, "volume_per_atom_Å3": {"HSE06": 11.21, "DD-r²SCAN": 11.13, "r²SCAN": 11.25}, "bulk_modulus_GPa": {"HSE06": 215, "DD-r²SCAN": 227, "r²SCAN": 214}, "elastic_constants_in_HSE06_GPa": {"C11": 370, "C12": 141, "C13": 105, "C22": 415, "C23": 132, "C25": 3, "C33": 406, "C35": 3, "C44": 95, "C46": -2, "C55": 88, "C66": 130}, "band_gap_eV": {"HSE06": 5.63, "DD-r²SCAN": 6.36, "r²SCAN": 4.47}, "gap_under_pressure_meV_per_GPa": {"HSE06": 10.9, "DD-r²SCAN": 13.5, "r²SCAN": 13.0}, "dipole_to_add_per_unit_charge_for_the_conduction_band_in_HSE06_eV": [-0.3, 3.6, 4.3, 0.0, 0.6, 0.0]}, "states": [{"charge": -1, "net_spin_μB": 0, "structure_in_HSE06": {"point_group_within_0.1_Å": "1", "in_words": "One La has 7 O at 2.21 to 2.46 Å and 1 O at 2.94 Å, and lies 0.16 Å from a site of Hf, which in the perfect crystal has 7 neighbours at a mean 2.15 Å. One Ti has 1 O at 1.78 Å and 5 O at 1.94 to 2.20 Å, and lies 0.18 Å from a site of Hf, which in the perfect crystal has 7 neighbours at a mean 2.15 Å. The host's other largest moves are O by 0.34 Å and O by 0.33 Å.", "nearest_atoms_Å": ["La -1.43 -1.24 -0.01", "Ti 1.43 1.24 0.01", "O 0.57 -0.08 -0.84", "O 1.83 0.32 1.66", "O 3.09 0.37 -0.70", "O 2.27 2.61 -1.26", "O -0.04 2.26 1.11", "O -2.35 0.54 -0.95", "O 2.56 2.67 1.23", "O -2.83 -2.49 1.32", "O -0.74 -0.34 2.08", "O -0.17 -2.78 -1.37", "O -3.04 -2.48 -1.38", "O -0.02 -2.78 1.31", "O -3.36 0.25 1.63"]}, "Bader_charges_and_volumes_in_HSE06": "La +2.19 e and 16.1 Å³; Ti +2.41 e and 7.1 Å³; the perfect host's Hf +2.78 e and 9.7 Å³; the perfect host's O -1.38 e and 11.9 Å³; the perfect host's Zr +2.74 e and 9.8 Å³", "elastic_dipole_eV": {"HSE06": [13.7, 16.7, 16.7, -4.5, 3.8, -1.7], "DD-r²SCAN": [14.2, 17.4, 17.3, -4.5, 3.6, -1.7], "r²SCAN": [13.6, 16.9, 16.8, -4.1, 3.2, -1.6]}, "relaxation_volume_Å3": {"HSE06": 11.5, "DD-r²SCAN": 11.4, "r²SCAN": 11.7}, "relaxation_volume_with_the_Fermi_level_at_the_conduction_band_Å3": {"HSE06": 9.8, "DD-r²SCAN": 9.3, "r²SCAN": 9.6}, "slopes_of_the_formation_energy": {"meV_per_%_of_biaxial_strain": {"(0 0 1)": {"HSE06": -206, "DD-r²SCAN": -213, "r²SCAN": -203}}, "meV_per_%_of_strain_under_uniaxial_stress": {"[1 0 0]": {"HSE06": -62, "DD-r²SCAN": -60, "r²SCAN": -57}}}}, {"charge": -2, "net_spin_μB": 1, "structure_in_HSE06": {"point_group_within_0.04_Å": "1", "in_words": "One La has 7 O at 2.22 to 2.47 Å and 1 O at 2.96 Å, and lies 0.15 Å from a site of Hf, which in the perfect crystal has 7 neighbours at a mean 2.15 Å. One Ti has 6 O at 1.97 to 2.19 Å, and lies on a site of Hf, which in the perfect crystal has 7 neighbours at a mean 2.15 Å. The host's other largest moves are O by 0.36 Å. The largest moments, in μB, are 0.87 on Ti.", "nearest_atoms_Å": ["La -1.40 -1.27 -0.01", "Ti 1.40 1.26 0.01", "O 0.52 -0.22 -0.94", "O 1.83 0.30 1.74", "O 3.10 0.30 -0.78", "O 2.35 2.65 -1.31", "O -0.12 2.26 1.19", "O 2.54 2.68 1.23", "O -2.35 0.51 -0.95", "O -2.83 -2.52 1.32", "O -0.76 -0.38 2.10", "O -0.18 -2.85 -1.37", "O -0.02 -2.81 1.31", "O -3.04 -2.50 -1.38", "O -3.36 0.23 1.64"]}, "Bader_charges_and_volumes_in_HSE06": "La +2.18 e and 16.1 Å³; Ti +2.09 e and 8.3 Å³", "elastic_dipole_eV": {"HSE06": [13.4, 22.7, 22.9, -3.3, 1.9, -2.0], "DD-r²SCAN": [14.7, 24.0, 24.1, -3.3, 1.8, -2.1], "r²SCAN": [13.8, 22.8, 23.1, -3.1, 1.5, -2.1]}, "relaxation_volume_Å3": {"HSE06": 14.3, "DD-r²SCAN": 14.6, "r²SCAN": 14.7}, "relaxation_volume_with_the_Fermi_level_at_the_conduction_band_Å3": {"HSE06": 10.8, "DD-r²SCAN": 10.3, "r²SCAN": 10.5}, "slopes_of_the_formation_energy": {"meV_per_%_of_biaxial_strain": {"(0 0 1)": {"HSE06": -228, "DD-r²SCAN": -242, "r²SCAN": -226}}, "meV_per_%_of_strain_under_uniaxial_stress": {"[1 0 0]": {"HSE06": -32, "DD-r²SCAN": -33, "r²SCAN": -30}}}}, {"charge": -3, "net_spin_μB": 2, "structure_in_HSE06": {"point_group_within_0.04_Å": "1", "in_words": "One Ti has 7 O at 2.13 to 2.36 Å, and lies on a site of Hf, which in the perfect crystal has 7 neighbours at a mean 2.15 Å. One La has 7 O at 2.23 to 2.49 Å and 1 O at 2.87 Å, and lies 0.22 Å from a site of Hf, which in the perfect crystal has 7 neighbours at a mean 2.15 Å. The host's other largest moves are O by 0.66 Å and O by 0.31 Å. The largest moments, in μB, are 1.53 on Ti.", "nearest_atoms_Å": ["La 1.23 -1.29 0.02", "Ti -1.23 1.29 -0.02", "O -2.26 -0.44 -0.72", "O 0.10 0.12 -1.29", "O -2.71 2.23 1.25", "O -0.60 0.13 1.72", "O -0.12 2.72 -1.36", "O -0.04 2.69 1.28", "O -0.13 -2.60 1.34", "O -2.89 2.31 -1.35", "O 2.00 -0.36 2.04", "O 3.22 -0.35 -0.85", "O -0.34 -2.61 -1.35", "O 2.51 -2.89 -1.35", "O 2.67 -2.85 1.31"]}, "Bader_charges_and_volumes_in_HSE06": "Ti +1.69 e and 10.0 Å³; La +2.17 e and 16.2 Å³", "elastic_dipole_eV": {"HSE06": [14.6, 28.6, 32.8, -5.2, -0.9, -0.9], "DD-r²SCAN": [17.2, 31.2, 35.3, -5.2, -0.8, -1.0], "r²SCAN": [14.6, 27.1, 32.2, -5.5, -1.2, -1.0]}, "relaxation_volume_Å3": {"HSE06": 18.4, "DD-r²SCAN": 19.5, "r²SCAN": 18.2}, "relaxation_volume_with_the_Fermi_level_at_the_conduction_band_Å3": {"HSE06": 13.2, "DD-r²SCAN": 13.0, "r²SCAN": 11.9}, "slopes_of_the_formation_energy": {"meV_per_%_of_biaxial_strain": {"(0 0 1)": {"HSE06": -241, "DD-r²SCAN": -271, "r²SCAN": -223}}, "meV_per_%_of_strain_under_uniaxial_stress": {"[1 0 0]": {"HSE06": -10, "DD-r²SCAN": -16, "r²SCAN": -9}}}}], "levels": [{"transition": "(-1/-2)", "above_the_valence_band_eV": {"HSE06": 4.03, "DD-r²SCAN": 4.33, "r²SCAN": 3.56}, "growth_of_its_distance_from_the_valence_band_meV_per_GPa": {"HSE06": 17, "DD-r²SCAN": 20, "r²SCAN": 19}, "growth_of_its_distance_from_the_conduction_band_meV_per_GPa": {"HSE06": -6, "DD-r²SCAN": -6, "r²SCAN": -6}}, {"transition": "(-2/-3)", "notes": ["These charges' lowest forms are different centres, on unlike sites, along unlike axes or with their parts exchanged. So this level and its shifts hold only if the defect can move from one to the other."], "above_the_valence_band_eV": {"HSE06": 5.26, "DD-r²SCAN": 5.6, "r²SCAN": 4.35}, "growth_of_its_distance_from_the_valence_band_meV_per_GPa": {"HSE06": 26, "DD-r²SCAN": 31, "r²SCAN": 22}, "growth_of_its_distance_from_the_conduction_band_meV_per_GPa": {"HSE06": -15, "DD-r²SCAN": -17, "r²SCAN": -9}}], "agreement_of_the_methods": "Each of the defect's volumes and slopes has 3 methods. Of the 16 that aren't close to zero, they agree on every sign, and their range is a median 9% of the largest size. They agree on the order of the charges' volumes.", "series_in_HSE06": {"hydrostatic_pressure": {"volume_change_%": [-1.5, 0.0, 1.5], "pressure_GPa": [3.38, 0.0, -3.06], "band_gap_eV": [5.668, 5.627, 5.598], "charge_-1": {"change_in_formation_energy_meV": [227, 0, -233], "mean_distance_from_La_to_its_7_nearest_O_Å": [2.366, 2.379, 2.393], "mean_distance_from_Ti_to_its_2_nearest_O_Å": [1.872, 1.861, 1.857]}, "charge_-2": {"change_in_formation_energy_meV": [293, 0, -283], "mean_distance_from_La_to_its_7_nearest_O_Å": [2.363, 2.376, 2.388], "mean_distance_from_Ti_to_its_6_nearest_O_Å": [2.093, 2.1, 2.105]}, "charge_-3": {"change_in_formation_energy_meV": [375, 0, -356], "mean_distance_from_Ti_to_its_7_nearest_O_Å": [2.197, 2.217, 2.236], "mean_distance_from_La_to_its_7_nearest_O_Å": [2.373, 2.383, 2.394]}, "(-1/-2)_above_the_valence_band_eV": [4.092, 4.025, 3.976], "(-2/-3)_between_different_centres_above_the_valence_band_eV": [5.345, 5.262, 5.189]}, "biaxial_strain_on_(0 0 1)": {"strain_%": [-2.0, -1.0, 0.0, 1.0, 2.0], "stress_GPa": [-10.21, -4.89, 0.0, 4.36, 8.01], "volume_change_per_unit_strain": 1.42, "band_gap_eV": [5.648, 5.638, 5.627, 5.625, 5.643], "rise_of_the_valence_top_beyond_its_mean_slope_meV": [0, -1, 0, -4, -19], "charge_-1": {"change_in_formation_energy_meV": [342, 189, 0, -214, -438], "mean_distance_from_La_to_its_7_nearest_O_Å": [2.357, 2.368, 2.379, 2.392, 2.405], "mean_distance_from_Ti_to_its_2_nearest_O_Å": [1.897, 1.876, 1.861, 1.855, 1.855]}, "charge_-2": {"change_in_formation_energy_meV": [411, 219, 0, -227, -447], "mean_distance_from_La_to_its_7_nearest_O_Å": [2.356, 2.365, 2.376, 2.387, 2.399], "mean_distance_from_Ti_to_its_6_nearest_O_Å": [2.088, 2.095, 2.1, 2.104, 2.103]}, "charge_-3": {"change_in_formation_energy_meV": [385, 216, 0, -246, -509], "mean_distance_from_Ti_to_its_7_nearest_O_Å": [2.18, 2.198, 2.217, 2.238, 2.253], "mean_distance_from_La_to_its_7_nearest_O_Å": [2.372, 2.377, 2.383, 2.387, 2.398]}, "(-1/-2)_above_the_valence_band_eV": [4.095, 4.055, 4.025, 4.012, 4.016], "(-2/-3)_between_different_centres_above_the_valence_band_eV": [5.236, 5.26, 5.262, 5.242, 5.199]}, "uniaxial_stress_along_[1 0 0]": {"strain_%": [-1.0, 0.0, 1.0], "stress_GPa": [-3.24, 0.0, 2.98], "volume_change_per_unit_strain": 0.55, "band_gap_eV": [5.607, 5.627, 5.648], "charge_-1": {"change_in_formation_energy_meV": [55, 0, -68], "mean_distance_from_La_to_its_7_nearest_O_Å": [2.375, 2.379, 2.384], "mean_distance_from_Ti_to_its_2_nearest_O_Å": [1.868, 1.861, 1.858]}, "charge_-2": {"change_in_formation_energy_meV": [26, 0, -42], "mean_distance_from_La_to_its_7_nearest_O_Å": [2.371, 2.376, 2.38], "mean_distance_from_Ti_to_its_6_nearest_O_Å": [2.1, 2.1, 2.099]}, "charge_-3": {"change_in_formation_energy_meV": [7, 0, -10], "mean_distance_from_Ti_to_its_7_nearest_O_Å": [2.211, 2.217, 2.223], "mean_distance_from_La_to_its_7_nearest_O_Å": [2.38, 2.383, 2.386]}, "(-1/-2)_above_the_valence_band_eV": [3.997, 4.025, 4.051], "(-2/-3)_between_different_centres_above_the_valence_band_eV": [5.242, 5.262, 5.294]}}, "run_times": ["HSE06 relaxation and search for lower states of the perfect supercell, in the DFT code (144 atoms): 38 s on one H100.", "HSE06 relaxation and search for lower states, in the DFT code, 4 runs (144 atoms): 42 to 75 s each on one H100.", "HSE06 relaxations and searches for lower states under strain of the perfect supercell, in the DFT code, 2 runs (144 atoms): 71 to 140 s each on one H200.", "HSE06 relaxations and searches for lower states under strain of the perfect supercell, in the DFT code (144 atoms): 72 s on one H100.", "HSE06 relaxations and searches for lower states under strain, in the DFT code, 3 runs (144 atoms): 288 to 415 s each on one H100.", "DD-r²SCAN relaxation and search for lower states of the perfect supercell, in the DFT code (144 atoms): 51 s on one H100.", "DD-r²SCAN relaxation and search for lower states, in the DFT code, 3 runs (144 atoms): 56 to 75 s each on one H100.", "r²SCAN relaxation and search for lower states of the perfect supercell, in the DFT code (144 atoms): 185 s on 8 vCPUs (AMD EPYC).", "r²SCAN relaxation and search for lower states, in the DFT code, 3 runs (144 atoms): 340 to 701 s each on 8 vCPUs (AMD EPYC 9755)."]}